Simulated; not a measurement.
{"property": "nucleation of a metal on a surface: a small cluster, flat against heaped", "metal": "Al", "atoms": 2, "substrate": "monolayer 1T-SnS₂", "series": ["Al clusters on monolayer 1T-SnS₂, by the number of atoms", "Clusters of 2 atoms on monolayer 1T-SnS₂, by the metal", "Clusters of 2 Al atoms, by the substrate"], "slab": "It's one free-standing layer. Its cell has 48 atoms.", "method": "Plane-wave PAW DFT, with a dipole correction, a 2×2 k-mesh and 0.03 eV of Gaussian smearing, from which the energies are extrapolated to none. r²SCAN+rVV10 (cutoff 450 eV) chose the structures. PBEsol (420 eV) and rev-vdW-DF2 (420 eV) relaxed those again wherever they give a value, with no wider search. Each of these has its own lattice constant. HSE06+D3(BJ) (420 eV) gives single points on r²SCAN+rVV10's structures. In the DFT code each final energy had a search for lower electronic states with collinear spins, which doesn't try every magnetic order. There is no spin–orbit, zero-point or thermal term, and no vibrations were calculated. The free atom is in each method's lowest state, which needn't be the real atom's.", "search": "The learned potentials PET-MAD-S v1.6.0 and PET-OMat-S v1.0.0 (with D3) and a third one relaxed 350 random, grown and altered starts, and any that split or came within 4.3 Å of its periodic image was dropped. r²SCAN+rVV10 at 450 eV on a 1×1 k-mesh shifted off Γ began to relax 11 of their low structures, and went on with 8, of which 5 had the full settings. A potential also chose some of the relaxations' steps, but every structure here ends on DFT's own forces (at most 0.06 eV/Å, or 0.08 in the other relaxed methods).", "definitions": "A cluster is heaped if an atom sits on top of others, or stands over 1.2 Å above one and clearly further from the slab, so an upright one counts. Any other is called flat, and can be tilted, puckered or even three-dimensional. Either may be a saddle. One under which a bond of the slab has parted counts apart, as reacted. Reactions, alloying and defects weren't searched for. But for their difference, the energies are of the lower of flat and heaped, and a positive binding is a gain.", "known_errors": "This method missed our own marks against measurements. In r²SCAN+rVV10, dimers' binding on metals had a median error of 47% (0.09 eV; always guessing the measured median gives 34%), too strong in 6 of 14, with the right sign in 10 of 11 changes over 0.1 eV. Lone atoms' binding, nearly all on metals, had a median error of 26% (0.53 eV; always guessing the measured median gives 15%), too strong in 21 of 26, with the right sign in 48 of 62 changes over 0.1 eV. Whether the flat cluster of six is the lower gave the observed wetting in 50 of 59 pairs, and wrongly said 'wets' in 9 and 'does not wet' in 0, while guessing that metals alone are wetted gets 50. No nitride, silica or passivated face was among these. A search of twice the effort from another seed, on 25 random pairs of this sort, ended over 0.1 eV lower for 8 of 129 structures and as much higher for 1 (by at most 1.2 eV, or 11% of that one's binding against free atoms). It found 6 forms that the first hadn't, and missed 3. With a denser mesh (and a metal one layer thicker) or a wider sheet, the binding per atom of 12 clusters of four against free atoms moved by at most 0.09 eV (2%). Heaped less flat moved by at most 0.11 eV (10% of its mean size), but for one case whose new search missed the lowest heap, by 2.0 eV.", "doubts": ["Some of these results are doubtful; see the notes after them."], "energies_eV": {"heaped less flat, for the whole cluster (positive if flat is lower)": {"r²SCAN+rVV10": 0.65, "PBEsol": 0.83, "rev-vdW-DF2": 0.71, "HSE06+D3(BJ)": 0.72}, "binding per atom, against lone adatoms": {"r²SCAN+rVV10": 0.07, "PBEsol": -0.02, "rev-vdW-DF2": -0.01, "HSE06+D3(BJ)": 0.14}, "binding of the last atom, against a lone adatom": {"r²SCAN+rVV10": 0.15, "PBEsol": -0.05, "rev-vdW-DF2": -0.02, "HSE06+D3(BJ)": 0.28}, "energy per atom over the bulk metal": {"r²SCAN+rVV10": 1.23, "PBEsol": 0.93, "rev-vdW-DF2": 0.64}, "binding per atom, against free atoms": {"r²SCAN+rVV10": 2.51, "PBEsol": 2.88, "rev-vdW-DF2": 2.71, "HSE06+D3(BJ)": 2.51}}, "agreement_on_the_sign": {"heaped less flat, for the whole cluster (positive if flat is lower)": "all 4 methods agree", "binding per atom, against lone adatoms": "too close to tell, as a value is within 0.04 eV of zero"}, "reacted_over_the_lowest_intact_in_r²SCAN+rVV10_eV": -1.16, "structures_in_r²SCAN+rVV10": {"surface_cell_ang": [[14.62, 0.0], [7.31, 12.66]], "flat": {"shape": "a line", "raised_atoms": 0, "distances_between_neighbours_ang": [2.7], "each_atom's_nearest_in_the_slab_ang": ["S 2.42, S 2.42", "S 2.33, S 2.42, S 2.45"], "heights_over_the_clean_slab's_highest_atom_but_H_ang": [1.59, 1.18], "largest_move_of_a_slab_atom_but_H_ang": 0.43, "bader_charge_e": 2.47, "atoms'_Hirshfeld_moments_muB": [0.0, 0.0], "moment_of_the_cell_muB": 0.0, "highest_filled_and_lowest_empty_level_on_the_mesh_from_the_vacuum_eV": [-5.16, -4.92], "binding_within_the_cluster_lifted_off_and_frozen_eV": 1.63, "binding_of_that_frozen_cluster_to_the_slab_eV": 3.39, "distance_to_its_periodic_image_ang": 12.0, "atoms_from_its_middle_ang": ["Al 0.54 -1.22 0.21", "Al -0.54 1.22 -0.21"], "nearest_slab_atoms_ang": ["S -2.44 0.49 -1.34", "S -0.53 3.41 -1.24", "S -0.45 -2.86 -1.27", "S 1.49 0.41 -1.30"]}, "heaped": {"shape": "a line", "raised_atoms": 1, "distances_between_neighbours_ang": [2.78], "each_atom's_nearest_in_the_slab_ang": ["S 4.46", "S 2.37, S 2.37, S 2.37"], "heights_over_the_clean_slab's_highest_atom_but_H_ang": [4.05, 1.27], "largest_move_of_a_slab_atom_but_H_ang": 0.12, "bader_charge_e": 1.73, "atoms'_Hirshfeld_moments_muB": [0.0, 0.0], "moment_of_the_cell_muB": -0.5, "work_function_eV": 4.37, "binding_within_the_cluster_lifted_off_and_frozen_eV": 1.63, "binding_of_that_frozen_cluster_to_the_slab_eV": 2.74, "distance_to_its_periodic_image_ang": 14.6, "atoms_from_its_middle_ang": ["Al 0.00 0.00 1.39", "Al 0.00 0.00 -1.39"], "nearest_slab_atoms_ang": ["S -1.77 -1.02 -2.58", "S 1.77 -1.02 -2.58", "S 0.00 2.04 -2.58"]}, "reacted": {"shape": "a line", "distances_between_neighbours_ang": [3.25], "each_atom's_nearest_in_the_slab_ang": ["S 2.44, S 2.51", "S 2.23, S 2.26, S 2.29, Sn 2.56"], "heights_over_the_clean_slab's_highest_atom_but_H_ang": [1.89, -0.01], "slab_bonds_parted": {"S–Sn": 3}, "largest_move_of_a_slab_atom_but_H_ang": 1.12, "bader_charge_e": 3.28, "atoms'_Hirshfeld_moments_muB": [0.0, 0.0], "moment_of_the_cell_muB": 0.0, "highest_filled_and_lowest_empty_level_on_the_mesh_from_the_vacuum_eV": [-5.51, -5.04], "distance_to_its_periodic_image_ang": 12.4, "atoms_from_its_middle_ang": ["Al -0.15 1.31 0.95", "Al 0.15 -1.31 -0.95"], "nearest_slab_atoms_ang": ["S 1.66 0.16 -0.23", "S 0.15 -3.56 -0.74", "S -1.84 -0.19 -0.76", "S 0.10 2.93 -0.96", "Sn 0.29 -1.36 -3.50"]}}, "states_in_HSE06+D3(BJ)": {"flat": {"moment_of_the_cell_muB": 0.0, "highest_filled_and_lowest_empty_level_on_the_mesh_from_the_vacuum_eV": [-5.3, -4.72]}, "heaped": {"moment_of_the_cell_muB": 1.0, "work_function_eV": 4.31}, "clean slab": {"band_edges_from_the_vacuum_on_a_3x3_mesh_through_Gamma_eV": [-7.41, -4.94]}, "D3's_part_of_heaped_less_flat_which_can_jump_with_coordination_eV": 0.1}, "lone_adatom": {"binding_against_the_free_atom_eV": {"r²SCAN+rVV10": 2.43, "PBEsol": 2.91, "rev-vdW-DF2": 2.72, "HSE06+D3(BJ)": 2.37}, "in_r²SCAN+rVV10": {"each_atom's_nearest_in_the_slab_ang": ["S 2.62, S 2.62, S 2.62"], "heights_over_the_clean_slab's_highest_atom_but_H_ang": [1.63], "largest_move_of_a_slab_atom_but_H_ang": 0.07, "bader_charge_e": 1.0, "atoms'_Hirshfeld_moments_muB": [0.0], "moment_of_the_cell_muB": 0.0, "work_function_eV": 5.0}}, "free_atom's_unpaired_electrons": {"r²SCAN+rVV10": 1.0, "PBEsol": 1.0, "rev-vdW-DF2": 1.0, "HSE06+D3(BJ)": 1.0}, "bulk_metal_cohesive_energy_eV": {"r²SCAN+rVV10": 3.74, "PBEsol": 3.81, "rev-vdW-DF2": 3.35}, "clean_slab_in_r²SCAN+rVV10": {"band_edges_from_the_vacuum_on_a_3x3_mesh_through_Gamma_eV": [-7.12, -5.16]}, "notes_on_the_results": {"doubts": ["The lone adatom is only metastable. A separate search found one that stretches or opens a bond of the surface, and is more strongly bound by 1.08 eV in PBEsol (27% of its binding), 1.12 eV in rev-vdW-DF2 (29% of its binding) and 1.30 eV in r²SCAN+rVV10 (35% of its binding).", "With 2 Al a reacted structure lies lower in r²SCAN+rVV10, so the intact ones that the energies use are only metastable.", "The program questioned the state or energy of the lone adatom in HSE06+D3(BJ) (excitonic_instability)."]}, "run_times": ["relaxations with a learned potential, and not DFT, 6 runs (49 to 50 atoms): 1 to 7 s each on one shared H100.", "search for a cluster's structures on the learned potential PET-MAD-S v1.6.0, 2 runs (49 to 50 atoms): 70 to 187 s each on 8 vCPUs (AMD EPYC, Intel Xeon).", "search for a cluster's structures on the learned potential PET-OMat-S v1.0.0, 2 runs (49 to 50 atoms): 62 to 215 s each on 8 vCPUs (AMD EPYC).", "r²SCAN+rVV10 points of a first look at a cluster, in the DFT code, 11 runs (49 to 50 atoms): 74 to 598 s each on 8 vCPUs (AMD EPYC, AMD EPYC 9755, Intel Xeon).", "r²SCAN+rVV10 points of a first look at a cluster (first steps chosen on PET-MAD-S v1.6.0, corrected to them), in the DFT code, 5 runs (49 to 50 atoms): 99 to 305 s each on 8 vCPUs (AMD EPYC, AMD EPYC 9755, Intel Xeon).", "r²SCAN+rVV10 points of a first look at a cluster (first steps chosen on PET-OMat-S v1.0.0, corrected to them), in the DFT code, 3 runs (49 to 50 atoms): 103 to 146 s each on 8 vCPUs (AMD EPYC, AMD EPYC 9755).", "r²SCAN+rVV10 points that relax a cluster, in the DFT code, 8 runs (49 to 50 atoms): 68 to 777 s each on 8 vCPUs (AMD EPYC, Intel Xeon).", "r²SCAN+rVV10 points that relax a cluster (first steps chosen on PET-MAD-S v1.6.0, corrected to them), in the DFT code, 2 runs (49 to 50 atoms): 65 to 392 s each on 8 vCPUs (AMD EPYC, Intel Xeon).", "r²SCAN+rVV10 points that relax a cluster (first steps chosen on PET-OMat-S v1.0.0, corrected to them), in the DFT code, 2 runs (49 to 50 atoms): 151 to 196 s each on 8 vCPUs (AMD EPYC, Intel Xeon).", "r²SCAN+rVV10 points that relax a cluster, with the search for lower states, in the DFT code, 4 runs (50 atoms): 129 to 875 s each on 16 vCPUs (AMD EPYC, Intel Xeon).", "r²SCAN+rVV10 points that relax a cluster, with the search for lower states (first steps chosen on PET-OMat-S v1.0.0, corrected to them), in the DFT code (50 atoms): 196 s on 16 vCPUs (AMD EPYC).", "PBEsol points that relax a cluster, with the search for lower states (first steps chosen on PET-OMat-S v1.0.0, corrected to them), in the DFT code (50 atoms): 491 s on 16 vCPUs (Intel Xeon).", "rev-vdW-DF2 points that relax a cluster, with the search for lower states (first steps chosen on PET-OMat-S v1.0.0, corrected to them), in the DFT code (50 atoms): 138 s on 16 vCPUs (Intel Xeon).", "HSE06+D3(BJ) single point of a cluster on its slab, with the search for lower states, in the DFT code, 3 runs (49 to 50 atoms): 30 to 45 s each on one H100.", "r²SCAN+rVV10 single points of a cluster lifted off its slab, with the search for lower states, in the DFT code, 2 runs (2 atoms): 159 to 170 s each on 8 vCPUs (AMD EPYC 9755).", "PBEsol points that relax a cluster, with the search for lower states, in the DFT code (50 atoms): 113 s on 16 vCPUs (AMD EPYC).", "rev-vdW-DF2 points that relax a cluster, with the search for lower states, in the DFT code (50 atoms): 202 s on 16 vCPUs (Intel Xeon).", "r²SCAN+rVV10 scan of a sheet's lattice constant in the DFT code (3 atoms): 14 s on 8 vCPUs (AMD EPYC).", "r²SCAN+rVV10 relaxation of a clean slab (48 atoms): 75 s on 16 vCPUs (AMD EPYC).", "test of whether clusters break a slab's bonds, on the learned potential PET-MAD-S v1.6.0 (52 atoms): 114 s on 4 vCPUs (AMD EPYC).", "test of whether clusters break a slab's bonds, on the learned potential PET-OMat-S v1.0.0 (52 atoms): 108 s on 4 vCPUs (AMD EPYC).", "drawing of a cluster's random starts, 14 runs (49 to 54 atoms): 2 to 3 s each on 4 vCPUs (AMD EPYC, Intel Xeon).", "r²SCAN+rVV10 points that relax a cluster, with the search for lower states (first steps chosen on PET-MAD-S v1.6.0, corrected to them), in the DFT code (49 atoms): 197 s on 16 vCPUs (AMD EPYC).", "PBEsol scan of a sheet's lattice constant in the DFT code (3 atoms): 15 s on 8 vCPUs (AMD EPYC).", "PBEsol relaxation of a clean slab, 2 runs (48 atoms): 13 to 287 s each on 16 vCPUs (AMD EPYC, Intel Xeon).", "PBEsol points that relax a cluster, with the search for lower states (first steps chosen on PET-MAD-S v1.6.0, corrected to them), in the DFT code (49 atoms): 107 s on 16 vCPUs (AMD EPYC).", "rev-vdW-DF2 scan of a sheet's lattice constant in the DFT code (3 atoms): 21 s on 8 vCPUs (AMD EPYC).", "rev-vdW-DF2 relaxation of a clean slab, 2 runs (48 atoms): 18 to 114 s each on 16 vCPUs (AMD EPYC, Intel Xeon 6975P-C).", "rev-vdW-DF2 points that relax a cluster, with the search for lower states (first steps chosen on PET-MAD-S v1.6.0, corrected to them), in the DFT code (49 atoms): 89 s on 16 vCPUs (AMD EPYC).", "r²SCAN+rVV10 single point of a clean slab, with the search for lower states, in the DFT code (48 atoms): 62 s on 16 vCPUs (AMD EPYC).", "r²SCAN+rVV10 states of a free atom in the DFT code (1 atoms): 222 s on 8 vCPUs (AMD EPYC).", "r²SCAN+rVV10 relaxation of a bulk metal in the DFT code (1 atoms): 7 s on 8 vCPUs (AMD EPYC).", "r²SCAN+rVV10 single point of a clean slab, for its band edges, in the DFT code (48 atoms): 9 s on one H200.", "PBEsol single point of a clean slab, with the search for lower states, in the DFT code (48 atoms): 36 s on 16 vCPUs (AMD EPYC).", "PBEsol states of a free atom in the DFT code (1 atoms): 65 s on 8 vCPUs (AMD EPYC).", "PBEsol relaxation of a bulk metal in the DFT code (1 atoms): 5 s on 8 vCPUs (AMD EPYC).", "rev-vdW-DF2 single point of a clean slab, with the search for lower states, in the DFT code (48 atoms): 49 s on 16 vCPUs (AMD EPYC).", "rev-vdW-DF2 states of a free atom in the DFT code (1 atoms): 147 s on 8 vCPUs (AMD EPYC).", "rev-vdW-DF2 relaxation of a bulk metal in the DFT code (1 atoms): 6 s on 8 vCPUs (AMD EPYC).", "HSE06+D3(BJ) single point of a clean slab, with the search for lower states, in the DFT code (48 atoms): 22 s on one H200.", "HSE06+D3(BJ) states of a free atom in the DFT code (1 atoms): 56 s on 8 vCPUs (AMD EPYC).", "HSE06+D3(BJ) single point of a clean slab, for its band edges, in the DFT code (48 atoms): 7 s on one H200."]}